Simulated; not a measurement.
{"film": "amorphous In–Zn oxide (In:Zn = 1:3)", "defect": "two H in an oxygen vacancy", "series": "Pairs of H in oxygen vacancies in amorphous In–Zn oxide (In:Zn = 1:3), from site to site", "method": "Plane-wave PAW DFT in our DFT code, at the one k-point (¼, ¼, ¼) and at the film's own fixed lattice. r²SCAN found the structures, with the middle of a smooth cutoff at 330 eV in the searches and then at 540 eV. HSE06, DD-PBE0 and HISS are single points at those structures, at 510 eV. DD-PBE0 has 1/ε∞ = 0.252 of exact exchange, by the film's calculated ε∞, and HISS is a double range-separated hybrid. An even number of electrons was relaxed without spin, and then tested for a lower magnetic state in r²SCAN, but in the hybrids only at saddles with a narrow gap. \"HSE06, relaxed\" is no single point, but has each structure converged again in HSE06. At each charge DFT relaxed starting structures about the site, and for a full shell that stayed there a learned potential proposed more. The lowest form at the site was taken, which needn't be the lowest in the cell. Where hops were searched, it then settled, step by step, into any lower minimum that it reaches with its electrons kept, either over less than 0.2 eV or, if that minimum is no hop away, by a way no higher than its lowest hop. Values are for the settled form unless they say otherwise. At charge 0 only forms with both H on metals were searched, and others may lie lower. At +2, which was searched less widely, the pair is H₂, or one H on metal with a hydroxyl near it. A hop moves an O or H by over 1.5 Å to another site, or changes what an H is bonded to. It keeps any trapped electrons at every minimum and saddle on its way, and in r²SCAN has a barrier back of at least 0.15 eV. Its barrier is r²SCAN's highest saddle over the start, with no zero-point energy or correction for images. Where it has several, those within 0.1 eV of that one were tested too, and some lower ones, as where its prefactor is large. Its rate adds the waiting time over any of them that lengthens the wait by a quarter or more in some method. An untested one may still be the slowest. A rate is along that one way, and counts no time in any minimum but the start. A hop's end may fall further. A single hop may be undone, so these aren't the activation energies of diffusion. Climbing-image nudged elastic bands (NEBs) ran towards the likeliest neighbouring minima. A saddle was sought at each hump, and any that converged was relaxed down both sides, until saddles, or NEBs with no hump, joined the two ends, or a few rounds had run. The lowest hops found are given, with each sort of end in turn. Rates are from harmonic transition-state theory with quantum modes and no thermal expansion, times Skodje and Truhlar's tunnelling factor for a parabolic barrier. A prefactor is one saddle's rate divided by exp(−barrier/kT), so it includes the zero-point energy, which the barrier leaves out. Every method's rate has r²SCAN's prefactor, in which any other mode within 15 cm⁻¹ of zero counts as 15. The modes are the whole cell's, at the lower cutoff. Structures and charges are r²SCAN's. In, Ga and Zn count as bonded to O within 2.65, 2.35 and 2.5 Å, and to H within 2.45, 2.2 and 2.25. A bond to O is broken or made if it passes that by 0.15 Å on both sides. Coordinates are in Å from the O, the vacant site, the H or the middle of two H.", "film's_making": "The film is modelled by 7 cubic, periodic and stoichiometric cells of 153 atoms, with no surface and no hydrogen of their own. A learned potential cooled each from a melt, at 30 K/ps from 1,900 to 700 K, at no pressure. Most compositions were cooled more slowly, but those like this one then tend to crystallise. 3 more of this film's cells were dropped for beginning to crystallise. r²SCAN relaxed the cells to zero pressure, though a cube keeps a shear stress of about 1 GPa, and aged them: it put a vacancy (neutral, and +2) or a proton at each O, or a hydride beside each metal atom, relaxed, undid that and relaxed again, and kept any form that was over 0.04 eV lower with no O–O or metal–metal bond. A wider search can still find lower ones. A sputtered or ALD film isn't made so, and its structure may differ.", "known_errors": "At 34 sites r²SCAN's search was repeated with twice the effort and another seed. Of their 50 lowest barriers, 37 stayed within 0.05 eV. The rest moved by a median of 24%, and three several-fold, mostly as the defect began in another form. At the full cutoff and with opposite finite differences, 12 hops' r²SCAN prefactors moved by 0.08 of a decade (root mean square; 20%), but the harmonic approximation itself wasn't tested. Converged again in cells eight times as large, in r²SCAN at the lower cutoff, 61 barriers moved by 0.10 eV (root mean square; 12% of their mean), and most where the defect rearranges the film widely. Nine more had saddles whose filled level lay over r²SCAN's conduction edge or within 0.3 eV of it, and at least four of those ionised. Even with their electrons kept at the defect, the nine fell by 25% on average (17% in HSE06 at those structures), and two by over 75%. At the same structures, 31 r²SCAN barriers differed in VASP by 0.05 eV (root mean square; 6%). Against the RPA at the same structures, 36 barriers of defects with H were on average 12% lower in r²SCAN, and 7 to 8% in HSE06 and DD-PBE0, while HISS's scattered by 12%. For 24 of bare vacancies, the root mean square difference was 5% in HSE06 and DD-PBE0, 10% in r²SCAN and 14% in HISS.", "lab_check": "We found no measured barrier or rate that is known to be this defect's, so these values are unchecked. Models of films' anneals and transistors' drift that were built on like calculations have missed their tests against measurements.", "cell": {"atoms": "In18 Zn54 O81", "side_Å": 12.36, "film's_density_g/cm³": 6.03}, "site": "cell 4, site 100 (InZn3), an O that was chosen at random, apart from its cell's others", "charges": [{"charge": "0", "start": {"vacant_O_site_in_the_perfect_film": {"its_metals_(and_how_many_O_each_has)": "Zn at 1.97 Å (4 O), Zn at 1.99 Å (4 O), Zn at 2.06 Å (5 O), In at 2.22 Å (6 O)", "Bader_charge_e": -1.27, "electron's_potential_energy_over_the_mean_at_O_eV": -0.15}, "hydrogen_is": "two H on metals", "hydrogen": [{"nearest_O_Å": 2.603, "its_metals": "Zn at 1.62 Å (4 O), In at 1.96 Å (5 O)", "other_H_Å": 2.184, "Bader_charge_e": -0.44}, {"nearest_O_Å": 2.647, "its_metals": "Zn at 1.64 Å (3 O), Zn at 1.65 Å (3 O)", "other_H_Å": 2.184, "Bader_charge_e": -0.41}]}, "search": "31 relaxations at neighbouring places, 18 NEBs and 19 saddles", "ionising": "It can give electrons to the conduction band, as it becomes one H on metal and a hydroxyl. In r²SCAN the lowest such way found has its top 1.24 eV over the start. That is only an upper bound, and has no rate, since the band lies well over its true edge at this k-point.", "hops": [{"hop": "from two H on metals to one H on metal and a hydroxyl", "saddles_on_the_way": 1, "H_moves_Å": [0.07, 1.31], "film's_change": {"furthest_move": "O by 0.34 Å"}, "saddle": {"its_unstable_mode_moves_most": "H", "hydrogen": [{"nearest_O_Å": 2.625, "its_metals": "Zn at 1.62 Å (4 O), In at 2.00 Å (5 O)", "other_H_Å": 2.863, "Bader_charge_e": -0.45}, {"nearest_O_Å": 1.356, "next_O_Å": 2.56, "between_those_O_Å": 3.02, "nearest_O's_metals": "Zn at 1.91 Å (4 O), Zn at 2.02 Å (4 O), In at 2.14 Å (6 O)", "its_metals": "Zn at 1.86 Å (3 O), Zn at 1.90 Å (3 O)", "other_H_Å": 2.863, "Bader_charge_e": 0.05}], "atoms_within_3.5_Å_of_the_moving_H_xyz": "H 0.00 0.00 0.00; O 0.21 -0.41 1.27; Zn 0.70 -0.67 -1.59; Zn -1.31 0.88 -1.06; O -2.45 -0.74 -0.12; Zn 0.99 1.10 2.14; Zn 2.05 -1.24 1.11; In -1.82 -0.64 1.91; H 0.77 2.12 -1.76; O 2.16 -1.83 -0.77; O -1.90 1.73 1.60; O 1.23 2.69 1.04; O -0.45 -2.03 -2.38; Zn -0.72 3.09 0.72; O -1.96 2.78 -0.80", "imaginary_wavenumber_cm⁻¹": 1241}, "end": {"hydrogen_is": "one H on metal and a hydroxyl", "hydrogen": [{"nearest_O_Å": 2.6, "its_metals": "Zn at 1.60 Å (4 O), In at 1.99 Å (5 O)", "other_H_Å": 3.298, "Bader_charge_e": -0.45}, {"nearest_O_Å": 1.007, "next_O_Å": 2.59, "between_those_O_Å": 3.05, "nearest_O's_metals": "Zn at 1.95 Å (4 O), Zn at 2.10 Å (4 O), In at 2.20 Å (6 O)", "other_H_Å": 3.298, "Bader_charge_e": 0.49}], "trapped_electrons": {"of_the_highest_filled_level": "Zn with 3 O has 17% (and gains 0.54 e), Zn with 3 O has 15% (and gains 0.45 e)", "closest_of_those_metals": "Zn–Zn at 2.56 Å, against 3.02 in the perfect film"}}, "end_over_the_start_eV": {"r²SCAN": 0.49, "HSE06": 0.49, "DD-PBE0": 0.51, "HISS": 0.75, "HSE06, relaxed": 0.49}, "barrier_eV": {"r²SCAN": 0.81, "HSE06": 0.87, "DD-PBE0": 0.89, "HISS": 1.13, "HSE06, relaxed": 0.87}, "barrier's_range_across_methods": {"eV": 0.32, "percent_of_their_mean": 35}, "zero-point_change_eV": -0.11, "rates": {"100 °C": {"prefactor_THz": 350.0, "log10_of_the_rate_per_second": {"HSE06": 2.8, "DD-PBE0": 2.6, "HISS": -0.8, "HSE06, relaxed": 2.8}, "range_in_decades": 3.5, "H's_rate_over_D's": 3.9}, "250 °C": {"prefactor_THz": 100.0, "log10_of_the_rate_per_second": {"HSE06": 5.6, "DD-PBE0": 5.5, "HISS": 3.1, "HSE06, relaxed": 5.6}, "range_in_decades": 2.5, "H's_rate_over_D's": 2.4}, "400 °C": {"prefactor_THz": 64.0, "log10_of_the_rate_per_second": {"HSE06": 7.3, "DD-PBE0": 7.2, "HISS": 5.3, "HSE06, relaxed": 7.3}, "range_in_decades": 2.0, "H's_rate_over_D's": 1.9}}, "notes": ["At the saddle, in r²SCAN, the highest filled level lies over the conduction edge or within 0.3 eV of it, so in a larger cell the band may take its electrons.", "At the end, in r²SCAN and HSE06, the highest filled level lies over the conduction edge or within 0.3 eV of it, so in a larger cell the band may take its electrons."]}, {"hop": "H moves among the metals", "saddles_on_the_way": 1, "H_moves_Å": [4.46, 0.7], "film's_change": {"furthest_move": "O by 0.87 Å", "move_over_0.5_Å": "2 O", "bonds_broken": "1 In–O and 2 Zn–O", "bonds_made": "3 Zn–O"}, "saddle": {"its_unstable_mode_moves_most": "H", "hydrogen": [{"nearest_O_Å": 2.41, "its_metals": "Zn at 1.65 Å (3 O), Zn at 1.83 Å (3 O), Zn at 1.99 Å (3 O)", "other_H_Å": 2.285, "Bader_charge_e": -0.43}, {"nearest_O_Å": 2.629, "its_metals": "Zn at 1.69 Å (3 O), Zn at 1.78 Å (3 O), In at 2.45 Å (5 O)", "other_H_Å": 2.285, "Bader_charge_e": -0.47}], "atoms_within_3.5_Å_of_the_moving_H_xyz": "H 0.00 0.00 0.00; Zn -0.66 1.45 0.40; Zn -1.11 -0.55 -1.35; Zn 1.17 -0.41 1.56; H 0.50 -0.86 -2.06; O 2.04 1.06 0.71; O -2.09 0.18 1.35; O 0.67 -2.16 1.10; O -1.88 1.32 -1.20; O -1.94 -2.26 -0.53; Zn 2.58 1.25 -1.14; In -1.34 -2.33 1.54; O -0.03 3.22 0.85; Zn 1.22 -2.38 -2.01", "imaginary_wavenumber_cm⁻¹": 55}, "end": {"hydrogen_is": "two H on metals", "hydrogen": [{"nearest_O_Å": 2.507, "its_metals": "Zn at 1.66 Å (3 O), Zn at 1.82 Å (4 O), Zn at 1.84 Å (3 O)", "other_H_Å": 4.186, "Bader_charge_e": -0.45}, {"nearest_O_Å": 2.783, "its_metals": "Zn at 1.70 Å (3 O), Zn at 1.70 Å (3 O)", "other_H_Å": 4.186, "Bader_charge_e": -0.45}]}, "end_over_the_start_eV": {"r²SCAN": 0.4, "HSE06": 0.37, "DD-PBE0": 0.38, "HISS": 0.44, "HSE06, relaxed": 0.37}, "barrier_eV": {"r²SCAN": 1.05, "HSE06": 1.08, "DD-PBE0": 1.09, "HISS": 1.22}, "barrier's_range_across_methods": {"eV": 0.17, "percent_of_their_mean": 15}, "zero-point_change_eV": -0.05, "rates": {"100 °C": {"prefactor_THz": 45.0, "log10_of_the_rate_per_second": {"r²SCAN": -0.6, "HSE06": -0.9, "DD-PBE0": -1.1, "HISS": -2.8}, "range_in_decades": 2.3, "H's_rate_over_D's": 1.3}, "250 °C": {"prefactor_THz": 35.0, "log10_of_the_rate_per_second": {"r²SCAN": 3.4, "HSE06": 3.2, "DD-PBE0": 3.1, "HISS": 1.8}, "range_in_decades": 1.6, "H's_rate_over_D's": 1.2}, "400 °C": {"prefactor_THz": 31.0, "log10_of_the_rate_per_second": {"r²SCAN": 5.6, "HSE06": 5.4, "DD-PBE0": 5.3, "HISS": 4.4}, "range_in_decades": 1.3, "H's_rate_over_D's": 1.1}}, "notes": ["At the saddle, a run in relaxed HSE06 failed."]}, {"hop": "from two H on metals to H₂", "saddles_on_the_way": 2, "H_moves_Å": [2.67, 2.08], "film's_change": {"furthest_move": "O by 0.60 Å", "move_over_0.5_Å": "1 O and 1 Zn", "bonds_broken": "1 In–O"}, "saddle": {"its_unstable_mode_moves_most": "H", "hydrogen": [{"nearest_O_Å": 2.504, "its_metals": "Zn at 1.65 Å (4 O)", "other_H_Å": 0.98, "Bader_charge_e": -0.26}, {"nearest_O_Å": 2.688, "its_metals": "Zn at 1.85 Å (3 O), Zn at 2.08 Å (3 O)", "other_H_Å": 0.98, "Bader_charge_e": -0.07}], "atoms_within_3.5_Å_of_the_moving_H_xyz": "H 0.00 0.00 0.00; H 0.91 0.27 0.25; Zn -0.12 -1.74 -0.62; Zn -2.07 -0.10 -0.16; Zn 1.42 1.84 0.19; O 1.20 -1.14 -2.11; O 0.45 1.75 2.21; In 0.22 0.61 -2.79; O -0.52 -1.48 2.42; O 1.35 -2.82 0.26; Zn -1.48 2.10 1.80; Zn 0.17 0.08 3.16; O 1.72 1.96 -1.88; O -2.69 1.79 0.24; Zn 1.25 -2.22 2.16", "imaginary_wavenumber_cm⁻¹": 664}, "end": {"hydrogen_is": "H₂", "hydrogen": [{"nearest_O_Å": 2.437, "other_H_Å": 0.749, "Bader_charge_e": 0.01}, {"nearest_O_Å": 2.492, "its_metals": "Zn at 2.21 Å (4 O)", "other_H_Å": 0.749, "Bader_charge_e": -0.05}], "trapped_electrons": {"of_the_highest_filled_level": "Zn with 3 O has 21% (and gains 0.63 e), Zn with 3 O has 11% (and gains 0.27 e), In with 5 O has 7% (and gains 0.22 e)", "closest_of_those_metals": "Zn–Zn at 2.61 Å, against 3.02 in the perfect film"}}, "end_over_the_start_eV": {"r²SCAN": 0.73, "HSE06": 0.75, "DD-PBE0": 0.77, "HISS": 1.02, "HSE06, relaxed": 0.74}, "barrier_eV": {"r²SCAN": 1.3, "HSE06": 1.42, "DD-PBE0": 1.45, "HISS": 1.68, "HSE06, relaxed": 1.41}, "barrier's_range_across_methods": {"eV": 0.38, "percent_of_their_mean": 26}, "zero-point_change_eV": -0.1, "rates": {"100 °C": {"prefactor_THz": 820.0, "log10_of_the_rate_per_second": {"HSE06": -4.3, "DD-PBE0": -4.6, "HISS": -7.8, "HSE06, relaxed": -4.2}, "range_in_decades": 3.6, "H's_rate_over_D's": 2.5}, "250 °C": {"prefactor_THz": 410.0, "log10_of_the_rate_per_second": {"HSE06": 0.9, "DD-PBE0": 0.7, "HISS": -1.6, "HSE06, relaxed": 1.0}, "range_in_decades": 2.6, "H's_rate_over_D's": 1.9}, "400 °C": {"prefactor_THz": 300.0, "log10_of_the_rate_per_second": {"HSE06": 3.9, "DD-PBE0": 3.7, "HISS": 1.9, "HSE06, relaxed": 3.9}, "range_in_decades": 2.0, "H's_rate_over_D's": 1.7}}, "notes": ["At the saddle, in r²SCAN, the highest filled level lies over the conduction edge or within 0.3 eV of it, so in a larger cell the band may take its electrons."]}]}], "note_on_the_runs": "A run of rough relaxations has up to four, with the time of all and the steps of the longest.", "run_times": ["rough r²SCAN relaxations of a search, in our DFT code, 8 runs (154 atoms): 347 to 569 s each on 8 vCPUs (AMD EPYC).", "rough r²SCAN bands, with their saddles and descents, in our DFT code, 18 runs (154 atoms): 114 to 2,261 s each on 8 vCPUs (AMD EPYC).", "r²SCAN saddle search and single point, in our DFT code, 4 runs (154 atoms): 181 to 217 s each on 8 vCPUs (AMD EPYC).", "single points in HSE06, DD-PBE0, HISS, with the search for lower states, in our DFT code, 6 runs (154 atoms): 33 to 85 s each on one H200.", "HSE06 saddle search and single point, in our DFT code, 2 runs (154 atoms): 20 to 21 s each on one H200.", "r²SCAN relaxation and single point, in our DFT code, 3 runs (154 atoms): 160 to 257 s each on 8 vCPUs (AMD EPYC).", "HSE06 relaxation and single point, in our DFT code, 3 runs (154 atoms): 17 to 19 s each on one H200.", "the whole cell's rough r²SCAN force constants, by finite differences, in our DFT code, 4 runs (154 atoms): 135 to 142 s each on one H200."]}